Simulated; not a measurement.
{"material": "P4₂/mcm AgTaF₆(001) on Fm-3m CaO(100)", "family": "junctions of semiconductors and insulators", "design": {"substrate": "CaO", "film": "AgTaF6", "fit": 1}, "method": "One abrupt interface between two stoichiometric slabs in vacuum, at 0 K, with the film strained to the substrate. Indices are on the axes of each space group's standard setting. Each crystal was relaxed beforehand in r²SCAN+rVV10 in VASP. The learned potential PET-MAD ranked its faces and endings, and with D3 chose the arrangement, and but for magnetic metals and some other magnets set the film's thinning and inner displacements and each slab's far face, which DFT holds as they are. r²SCAN+rVV10 in our DFT code (PAW, 480 eV, dipole correction) relaxed up to 6 Å on each side of the interface, and the same atoms of each slab alone, for up to three pairs of endings. The values are those of the pair with the highest work of separation less the cost of its two cuts, which is the potential's less what the bare slabs gain in DFT. Band edges are those of the unstrained bulk crystals in HSE06, plus any spin–orbit shift from r²SCAN in VASP, lined up by the atoms' potentials in each slab's middle, and followed to the interface along any field there.", "check_against_measurements": {"summary": "The valence offsets were compared with published measurements on 103 pairs, whatever face was measured, and the conduction offsets on 40, many of them derived from measured gaps. They were 0.91 and 0.93 eV off (root mean square). Half of the valence offsets were within 0.38 eV, but 19 missed by over 1 eV, and the worst by 3.9 eV. Sorted afterwards, those with a face that is said to be made neutral by a partly filled plane, or with a warning of a field, did no better than predicting no change, and those with a gap of over 6 eV were about 1.2 eV off. The work and the dipole are unchecked. About a fifth of the library was added after this comparison: most of its magnets, ordered alloys and semimetals, every crystal of over 24 atoms, and those with Pr, Nd or a noble gas.", "properties": {"valence offset": {"bar": "missed, with a mean error in a change of 0.92 eV, against a bar of 0.35 and 1.76 for predicting no change", "least_change_taken_as_resolved": "0.95 eV"}, "conduction offset": {"bar": "missed, with a mean error in a change of 0.70 eV, against a bar of 0.35 and 1.42 for predicting no change", "least_change_taken_as_resolved": "0.95 eV"}}}, "known_limit": "Our DFT code often warns that a k-mesh, which is shifted off Γ, lacks the crystal's symmetry. For 107 bulk crystals with that warning, the HSE06 gaps were within 0.1 eV of VASP's. Its effect on the slabs is untested.", "warnings": ["Nothing tests how far the two crystals would react in time, or whether this interface could be grown. Other faces, endings or oxygen contents can give very different values."], "caution": "Some of these results are doubtful; see the notes after them.", "substrate": {"formula": "CaO", "space_group": "Fm-3m", "lattice_lengths_A": [4.793, 4.793, 4.793], "face": "(100)", "cells_in_the_ending": 1, "outer_planes_before_relaxing": "CaO, CaO at 2.4 Å", "on_the_relaxed_bare_face": "each element's outermost atom lies at a depth of 0.0 Å for Ca and 0.0 Å for O", "hse06_gap_eV": 5.31, "r2scan_rvv10_gap_without_spin_orbit_coupling_eV": 4.16, "spin_orbit_coupling_included": false, "bare_ionisation_energy_eV": 5.2, "bare_electron_affinity_eV": -0.12}, "film": {"formula": "AgTaF6", "space_group": "P4_2/mcm", "lattice_lengths_A": [4.951, 4.951, 9.277], "face": "(001)", "cells_in_the_ending": 2, "outer_planes_before_relaxing": "Ag, F₄ at 1.0 Å, Ta₂F₄ at 2.3 Å", "on_the_relaxed_bare_face": "each element's outermost atom lies at a depth of 0.0 Å for F, 0.2 Å for Ag and 1.5 Å for Ta", "note": "The lattice lengths are the unstrained crystal's, and the bare levels the strained film's.", "hse06_gap_eV": 5.2, "r2scan_rvv10_gap_without_spin_orbit_coupling_eV": 3.81, "spin_orbit_coupling_included": true, "bare_ionisation_energy_eV": 8.13, "bare_electron_affinity_eV": 2.94}, "fit": "2 cells of AgTaF₆(001) on 4 of CaO(100), with [100] along [001], in 45.9 Å² and 128 atoms; the film is strained by −3.2% and −3.2% in the plane and +4.5% along its normal", "values": {"valence_offset_eV": -2.21, "conduction_offset_eV": -2.32, "work_of_separation_J_per_m2": 0.88, "shortest_distance_across_A": 2.09, "interface_dipole_eV": 0.73, "alignment": "staggered (type II), with the lower conduction edge in AgTaF₆ and the higher valence edge in CaO"}, "standard_errors": {}, "definitions": {"valence_offset_eV": "The film's valence edge less the substrate's.", "conduction_offset_eV": "The film's conduction edge less the substrate's.", "work_of_separation_J_per_m2": "The energy to part the interface into two relaxed slabs, with the film still strained.", "shortest_distance_across_A": "The shortest distance between an atom of the substrate and one of the film.", "interface_dipole_eV": "How far joining raises the film's levels against the substrate's, from where a common vacuum level puts them."}, "search": ["the learned potential PET-MAD, with D3's dispersion, relaxed 32 placings, and has a work of separation of 1.03 J/m² for this one", "CaO ends, before relaxing and in one cell of its face, in CaO, CaO at 2.4 Å", "AgTaF₆(001) is made neutral by a partly filled outer plane, and ends, before relaxing and in 2 cells of its face, in Ag, F₄ at 1.0 Å, Ta₂F₄ at 2.3 Å"], "other_endings": [], "bonding": "shortest distance across 2.09 Å (Ag–O, the film's atom first); contacts within 1.17 times their covalent radii and 0.7 Å of both atoms' shortest: Ag–O 2.2 per nm² at 2.09 Å, F–Ca 4.4 per nm² at 2.45–2.57 Å", "structure": {"cell_A": [[3.389, 3.389, 0.0], [-6.778, 6.778, 0.0], [0.0, 0.0, 50.4]], "symbols": "Ca O Ca O Ca O Ca O Ca O Ca O Ca O Ca O Ca O Ca O Ca O Ca O Ca O Ca O Ca O Ca O Ca O Ca O Ca O Ca O Ca O Ca O Ca O Ca O Ca O Ca O Ca O Ca O Ca O Ca O Ca O Ca O Ag F F F F Ta F F Ta F F F F F F Ag Ag F F F F Ta F F Ta F F F F F F Ag Ag F F F F Ta F F Ta F F F F F F Ag Ag F F F F Ta F F Ta F F F F F F Ag", "substrate_atoms": 64, "positions_from_the_learned_potential_A": [[-1.69, 5.08, 6.83], [-0.0, 6.78, 6.86], [0.0, 6.78, 9.2], [-1.7, 5.08, 9.21], [-1.69, 5.08, 11.59], [-3.39, 3.39, 11.59], [-3.39, 3.39, 13.99], [-1.69, 5.08, 13.99], [-1.69, 5.08, 16.38], [-3.39, 3.39, 16.38], [-3.39, 3.39, 18.78], [-1.69, 5.08, 18.78], [-1.69, 5.09, 21.17], [-3.39, 3.4, 21.17], [-3.39, 3.42, 23.54], [-1.68, 5.09, 23.55], [-1.69, 8.47, 6.83], [-3.39, 6.78, 6.86], [-3.39, 6.78, 9.2], [-1.7, 8.47, 9.21], [-5.08, 5.08, 11.59], [-3.39, 6.78, 11.59], [-3.39, 6.78, 13.99], [-5.08, 5.08, 13.99], [-5.08, 5.08, 16.38], [-3.39, 6.78, 16.38], [-3.39, 6.78, 18.78], [-5.08, 5.08, 18.78], [-5.09, 5.09, 21.19], [-3.37, 6.76, 21.16], [-3.46, 6.84, 23.64], [-1.71, 8.48, 23.45], [-5.08, 8.47, 6.83], [-3.39, 10.16, 6.86], [-3.39, 10.17, 9.2], [1.69, 1.69, 9.21], [1.69, 1.69, 11.59], [-6.78, 6.78, 11.59], [-3.39, 10.17, 13.99], [1.69, 1.69, 13.99], [-5.08, 8.47, 16.38], [-6.78, 6.78, 16.38], [-3.39, 10.17, 18.78], [1.69, 1.69, 18.78], [-5.08, 8.46, 21.16], [3.39, 3.39, 21.13], [3.38, 3.38, 23.59], [-5.08, 8.46, 23.44], [1.7, 5.08, 6.83], [-0.0, 3.39, 6.86], [0.0, 3.39, 9.2], [1.69, 5.08, 9.21], [1.69, 5.08, 11.59], [0.0, 3.39, 11.59], [0.0, 3.39, 13.99], [1.69, 5.08, 13.99], [-1.69, 1.69, 16.38], [0.0, 3.39, 16.38], [0.0, 3.39, 18.78], [1.69, 5.08, 18.78], [-1.69, 1.69, 21.17], [-0.01, 3.4, 21.15], [0.08, 3.31, 23.55], [-1.72, 1.72, 23.44], [-3.76, 8.14, 43.33], [0.82, 1.32, 43.45], [1.69, 4.19, 43.42], [-2.49, 5.66, 43.22], [-4.97, 5.06, 43.57], [-0.56, 1.52, 42.12], [-3.57, 9.86, 41.56], [-0.78, 3.34, 42.49], [-3.72, 4.79, 42.1], [-0.01, 6.42, 42.62], [-4.25, 6.56, 41.47], [1.47, 4.98, 40.79], [0.78, 1.99, 40.82], [-1.81, 7.58, 41.02], [-2.56, 4.65, 40.6], [-3.8, 8.22, 39.64], [-0.44, 4.8, 39.54], [2.5, 3.5, 38.55], [-0.85, 2.73, 38.56], [-0.89, 6.89, 38.55], [-4.24, 6.12, 38.56], [-0.87, 1.42, 37.17], [1.03, 1.43, 37.17], [0.61, 4.8, 37.18], [-4.26, 4.81, 37.17], [-2.35, 4.81, 37.17], [-2.78, 8.19, 37.18], [-0.86, 2.73, 35.79], [2.49, 3.51, 35.79], [-4.25, 6.12, 35.79], [-0.9, 6.9, 35.79], [-4.26, 8.21, 34.76], [-0.87, 4.82, 34.76], [0.45, 1.43, 33.7], [1.19, 4.78, 33.7], [-2.94, 4.82, 33.7], [-2.2, 8.17, 33.7], [-0.87, 1.41, 32.33], [2.51, 2.9, 32.33], [-0.86, 3.31, 32.33], [-4.26, 4.8, 32.33], [-0.88, 6.29, 32.33], [-4.25, 6.7, 32.33], [1.21, 4.8, 30.93], [0.42, 1.34, 30.92], [-2.17, 8.2, 30.92], [-2.93, 4.7, 30.96], [-4.24, 8.68, 29.98], [-0.88, 5.03, 30.01], [1.99, 3.73, 28.5], [-0.75, 2.95, 28.66], [-0.78, 7.07, 28.71], [-3.93, 6.4, 29.07], [-0.66, 1.61, 27.32], [1.11, 1.26, 27.89], [0.97, 5.45, 26.73], [-4.16, 5.22, 27.62], [-2.21, 5.03, 27.71], [-2.64, 8.68, 27.71], [-0.0, 2.92, 26.03], [2.94, 3.67, 25.95], [-3.89, 6.55, 26.26], [-0.75, 7.4, 26.1], [-1.42, 5.01, 25.63]], "relaxed_positions_A": [[-1.69, 5.08, 6.83], [-0.0, 6.78, 6.86], [0.0, 6.78, 9.2], [-1.7, 5.08, 9.21], [-1.69, 5.08, 11.59], [-3.39, 3.39, 11.59], [-3.39, 3.39, 13.99], [-1.69, 5.08, 13.99], [-1.69, 5.08, 16.38], [-3.39, 3.39, 16.38], [-3.39, 3.39, 18.78], [-1.69, 5.08, 18.78], [-1.69, 5.09, 21.15], [-3.39, 3.4, 21.19], [-3.39, 3.41, 23.51], [-1.68, 5.09, 23.55], [-1.69, 8.47, 6.83], [-3.39, 6.78, 6.86], [-3.39, 6.78, 9.2], [-1.7, 8.47, 9.21], [-5.08, 5.08, 11.59], [-3.39, 6.78, 11.59], [-3.39, 6.78, 13.99], [-5.08, 5.08, 13.99], [-5.08, 5.08, 16.38], [-3.39, 6.78, 16.38], [-3.39, 6.78, 18.78], [-5.08, 5.08, 18.78], [-5.1, 5.09, 21.18], [-3.38, 6.76, 21.19], [-3.46, 6.84, 23.6], [-1.7, 8.47, 23.48], [-5.08, 8.47, 6.83], [-3.39, 10.16, 6.86], [-3.39, 10.17, 9.2], [1.69, 1.69, 9.21], [1.69, 1.69, 11.59], [-6.78, 6.78, 11.59], [-3.39, 10.17, 13.99], [1.69, 1.69, 13.99], [-5.08, 8.47, 16.38], [-6.78, 6.78, 16.38], [-3.39, 10.17, 18.78], [1.69, 1.69, 18.78], [-5.08, 8.46, 21.15], [3.38, 3.39, 21.16], [3.38, 3.38, 23.58], [-5.08, 8.46, 23.45], [1.7, 5.08, 6.83], [-0.0, 3.39, 6.86], [0.0, 3.39, 9.2], [1.69, 5.08, 9.21], [1.69, 5.08, 11.59], [0.0, 3.39, 11.59], [0.0, 3.39, 13.99], [1.69, 5.08, 13.99], [-1.69, 1.69, 16.38], [0.0, 3.39, 16.38], [0.0, 3.39, 18.78], [1.69, 5.08, 18.78], [-1.69, 1.69, 21.17], [-0.01, 3.4, 21.18], [0.08, 3.31, 23.54], [-1.72, 1.72, 23.48], [-3.72, 8.1, 43.34], [0.87, 1.29, 43.46], [1.73, 4.15, 43.43], [-2.45, 5.62, 43.23], [-4.92, 5.02, 43.58], [-0.52, 1.49, 42.12], [-3.53, 9.83, 41.56], [-0.73, 3.3, 42.5], [-3.68, 4.75, 42.1], [0.03, 6.38, 42.63], [-4.21, 6.52, 41.48], [1.51, 4.94, 40.8], [0.82, 1.95, 40.82], [-1.77, 7.54, 41.03], [-2.52, 4.61, 40.61], [-3.76, 8.19, 39.65], [-0.4, 4.76, 39.55], [2.54, 3.46, 38.56], [-0.81, 2.69, 38.57], [-0.85, 6.85, 38.56], [-4.2, 6.08, 38.57], [-0.83, 1.39, 37.18], [1.08, 1.39, 37.18], [0.65, 4.77, 37.18], [-4.22, 4.78, 37.18], [-2.31, 4.78, 37.18], [-2.74, 8.16, 37.18], [-0.82, 2.69, 35.8], [2.53, 3.47, 35.8], [-4.21, 6.08, 35.8], [-0.85, 6.86, 35.8], [-4.22, 8.17, 34.77], [-0.83, 4.78, 34.77], [0.49, 1.39, 33.71], [1.23, 4.74, 33.71], [-2.89, 4.78, 33.71], [-2.15, 8.13, 33.71], [-0.83, 1.38, 32.34], [2.55, 2.87, 32.34], [-0.82, 3.28, 32.34], [-4.22, 4.77, 32.34], [-0.84, 6.26, 32.34], [-4.21, 6.67, 32.34], [1.22, 4.76, 30.98], [0.47, 1.3, 30.94], [-2.15, 8.16, 30.96], [-2.86, 4.69, 31.01], [-4.22, 8.7, 29.94], [-0.82, 5.0, 29.9], [1.94, 3.73, 28.51], [-0.79, 2.93, 28.68], [-0.72, 7.09, 28.79], [-3.93, 6.4, 29.15], [-0.68, 1.61, 27.31], [1.06, 1.23, 27.97], [0.94, 5.46, 26.77], [-4.17, 5.24, 27.67], [-2.21, 5.08, 27.73], [-2.64, 8.68, 27.83], [0.01, 2.91, 26.07], [2.94, 3.66, 25.98], [-3.94, 6.58, 26.34], [-0.8, 7.41, 26.19], [-1.45, 5.02, 25.62]], "largest_force_eV_per_A": 0.079}, "notes_on_the_results": {"warnings": ["AgTaF₆'s bare levels, and so the dipole, are those of its partly filled plane, and may be far from a real surface's. So may the line-up, where the crystals hardly bond.", "Alone, the slab of AgTaF₆ has rearranged, moving an atom of F by 1.3 Å. Its bare levels are that slab's, and the work is measured against it.", "In the joined cell, through much of the slab of AgTaF₆, some distances between neighbours have changed by about 0.4 Å beyond any strain, so it may no longer have the structure that is named."]}, "run_times": ["structure search with the learned potential PET-MAD and D3 (128 atoms): 391 s on 16 vCPUs (AMD EPYC).", "r²SCAN+rVV10 potentials and edges of a bulk crystal in our DFT code, 2 runs (2 to 16 atoms): 4 to 7 s each on 16 vCPUs (AMD EPYC).", "HSE06 band edges of a bulk crystal in our DFT code, 2 runs (2 to 16 atoms): 9 s each on 16 vCPUs (AMD EPYC).", "r²SCAN+rVV10 relaxation of a slab in our DFT code, 3 runs (64 to 128 atoms): 51 to 2,127 s each on 16 vCPUs (Intel Xeon).", "r²SCAN+rVV10 single point of a slab in our DFT code, 3 runs (64 to 128 atoms): 18 to 766 s each on 16 vCPUs (AMD EPYC, Intel Xeon)."]}